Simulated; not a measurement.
{"formula": "Pd2CuSi4", "space_group": "R-3m", "property": "orbital make-up of the electronic states", "method": {"name": "r²SCAN, with Löwdin's projections of the states", "program": "our DFT code", "known_error": "In our tests on 61 crystals, our DFT code and VASP agreed within 0.05 eV on a centre and 1 point on a share nine times in ten, but another choice of orbitals often changes a share by 10 to 60% of itself, and typically moves a centre by 0.1 eV, or by 0.3 for an early metal's d and 0.7 for a metal's p."}, "notes": ["Our DFT code projects the states on free atoms' orbitals, made orthogonal by Löwdin's method, and our own script averages over energy, so counts and shares are approximate.", "A shell's centre is the mean energy of the middle 80% of its filled states, over all its element's atoms, and its marks are the means around their 10% and 90% points. Its count includes its share of the bonds, so a formally empty shell has one too.", "Energies are from the Fermi level, and states are counted down to −12 eV, or −17 for Si 3p. A shell may have gaps between its marks, so its centre is a mean and needn't be a level. Weight in a distant band can pull a mark far out, and the centre too.", "Densities of states are of both spins, and are converged to about 5%, except beside narrow peaks and in dips. Those at the Fermi level are averaged over about 0.1 eV, so beside a steep edge they take in its tail.", "The rest of the states lies in shells that aren't named, such as most elements' outer s, or in no orbital, as between the atoms. Most metals' empty p shells aren't projected on, so their neighbours' counts and shares take in part of that weight."], "caution": "The crystal's structure or ground state is in some doubt; see the notes after the results.", "values": {"filled_shells": {"Pd 4d": {"electrons_per_atom": 9.2, "centre_eV": -4.66, "lower_mark_eV": -6.7, "upper_mark_eV": -2.6}, "Cu 3d": {"electrons_per_atom": 9.6, "centre_eV": -4.28, "lower_mark_eV": -5.6, "upper_mark_eV": -3.0}, "Si 3p": {"electrons_per_atom": 2.8, "centre_eV": -4.14, "lower_mark_eV": -8.4, "upper_mark_eV": -0.8}}, "states_at_the_fermi_level_per_eV_per_atom": 0.31, "mean_states_per_eV_per_atom_in_ranges_from_the_fermi_level": {"−1.5 to 0 eV": 0.35, "−0.3 to 0 eV": 0.31, "0 to 0.3 eV": 0.28, "0 to 1.5 eV": 0.31}, "shares_at_the_fermi_level_percent": {"Si 3p": 61, "Pd 4d": 16, "Cu 3d": 5, "the rest": 18}, "states_at_the_fermi_level_per_eV_per_atom_of_its_element": {"Pd 4d": 0.17, "Cu 3d": 0.11, "Si 3p": 0.33}}, "structure": {"cell": {"a": 3.768, "c": 25.889}, "sites": [["Pd", "6c", 0, 0, 0.0974], ["Cu", "3a", 0, 0, 0], ["Si", "6c", 0, 0, 0.1923], ["Si", "6c", 0, 0, 0.3752]], "relaxed_in": "r²SCAN", "starting_structure": "a guess, made by putting other elements into a known structure and scaling its cell"}, "ground_state": {"method": "r²SCAN", "program": "our DFT code", "energy_above_hull_meV_per_atom": 169, "magnetic_order": "none"}, "notes_on_the_results": {"notes": ["Within 1.5 eV of the Fermi level the density of states, per eV and atom and averaged over about 0.1 eV, is highest (0.42) at +0.80 eV. Within 1.5 eV of the Fermi level it is lowest (0.23) at +0.45 eV.", "The remaining notes are on the crystal's structure and ground state.", "The crystal's relaxation moved far from the starting structure."]}, "run_times": {"this_property": ["Our DFT code, r²SCAN single point with density of states (7 atoms, 11×11×11 k-mesh, 20×20×20 k-mesh for the density of states): 19 s on 16 vCPUs (AMD EPYC)."]}}